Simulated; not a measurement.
{"material": "I4/mcm CuAl₂(110) on R-3m BaGeF₆(11-20)", "family": "metals on semiconductors and insulators", "design": {"substrate": "BaGeF6", "film": "CuAl2", "fit": 1}, "method": "One abrupt interface between two stoichiometric slabs in vacuum, at 0 K, with the film strained to the substrate. Indices are on the axes of each space group's standard setting. Each crystal was relaxed beforehand in r²SCAN+rVV10 in VASP. The learned potential PET-MAD ranked its faces and endings, and with D3 chose the arrangement, and but for magnetic metals and some other magnets set the film's thinning and inner displacements and each slab's far face, which DFT holds as they are. r²SCAN+rVV10 in our DFT code (PAW, 480 eV, dipole correction) relaxed up to 6 Å on each side of the interface, and the same atoms of each slab alone, for up to three pairs of endings. The values are those of the pair with the highest work of separation less the cost of its two cuts, which is the potential's less what the bare slabs gain in DFT. Band edges are those of the unstrained bulk crystals in HSE06, plus any spin–orbit shift from r²SCAN in VASP, lined up by the atoms' potentials in each slab's middle, and followed to the interface along any field there.", "check_against_measurements": {"summary": "The barriers were compared with published measurements on 249 pairs, whatever face was measured and with a pair's two barriers related by its measured gap, and were 0.45 eV off for electrons and 0.53 for holes (root mean square), with the largest misses on wide gaps. Their differences between two substrates under one metal beat predicting none, though for electrons only narrowly without the gaps of over 5 eV, but those between two metals on one substrate didn't: they were 0.44 eV off against 0.38, though 70% of those measured at 0.2 eV or more had the right sign. The works were compared with those of 62 pairs, mostly from liquid drops on ceramics or glass and then raised by 28% (the median by which the solid metals' calculated surface energies exceed their liquids' measured surface tensions), and were 0.76 J/m² too high on average, most of all on nitrides, SiC and diamond, and their differences were worse than predicting none (1.04 against 0.54 J/m²). The dipole is unchecked. Where two metals' barriers were calculated to differ by 0.65 eV or more, the measured difference was typically a third of that, so a ranking of metals is the calculation's, and may not hold in real contacts. The 25 electron barriers that were calculated at 0.6 eV or less, with 1.5 eV or more for holes, were 0.5 eV too low on average. About a fifth of the library was added after this comparison: most of its magnets, ordered alloys and semimetals, every crystal of over 24 atoms, and those with Pr, Nd or a noble gas. Eleven electron barriers with those metals, seven of them Cr's, were then 0.77 eV off, or 0.43 without Cr on BN, which was 2.2 eV too low. Three more were stopped unfinished.", "properties": {"electron barrier": {"bar": "missed, with an error in a change of substrate of 0.63 eV, against a bar of 0.40 and 1.31 for predicting no change", "least_change_taken_as_resolved": "0.65 eV"}, "hole barrier": {"bar": "missed, with an error in a change of substrate of 0.80 eV, against a bar of 0.40 and 1.71 for predicting no change", "least_change_taken_as_resolved": "0.8 eV"}}, "failed": {"a barrier's change between two metals on one substrate": "an error of 0.44 eV, against a bar of 0.40 and 0.38 for predicting no change", "work of separation": "an error in a change of 1.04 J/m², against a bar of 0.45 and 0.54 for predicting no change"}}, "known_limit": "Against measurements of liquid metals on crystals with a gap, this method's works of separation did worse than predicting no change. They are those of ideal, clean faces, and can be many times the measured ones, above all on diamond, SiC and nitrides.", "warnings": ["Nothing tests how far the two crystals would react in time, or whether this interface could be grown. Other faces, endings or oxygen contents can give very different values."], "substrate": {"formula": "BaGeF6", "space_group": "R-3m", "lattice_lengths_A": [7.271, 7.271, 7.058], "face": "(11-20)", "cells_in_the_ending": 1, "outer_planes_before_relaxing": "F₂, BaGeF₂ at 1.3 Å, F₂ at 2.5 Å", "on_the_relaxed_bare_face": "each element's outermost atom lies at a depth of 0.0 Å for F, 1.2 Å for Ge and 1.4 Å for Ba", "hse06_gap_eV": 8.56, "r2scan_rvv10_gap_without_spin_orbit_coupling_eV": 7.0, "spin_orbit_coupling_included": true, "bare_ionisation_energy_eV": 10.7, "bare_electron_affinity_eV": 2.15}, "film": {"formula": "CuAl2", "space_group": "I4/mcm", "lattice_lengths_A": [5.99, 5.99, 4.791], "face": "(110)", "cells_in_the_ending": 1, "outer_planes_before_relaxing": "Al, Cu₂ at 0.8 Å, Al at 1.5 Å, Al₂ at 2.9 Å", "on_the_relaxed_bare_face": "each element's outermost atom lies at a depth of 0.0 Å for Al and 0.5 Å for Cu", "note": "The lattice lengths are the unstrained crystal's, and the bare levels the strained film's.", "bare_work_function_eV": 4.45}, "fit": "3 cells of CuAl₂(110) on 2 of BaGeF₆(11-20), with [1-11] along [1-10-1], in 59.3 Å² and 134 atoms; the film is strained by −0.9% and −1.8% in the plane and +1.1% along its normal", "values": {"electron_barrier_eV": 1.26, "hole_barrier_eV": 7.3, "work_of_separation_J_per_m2": 0.4, "shortest_distance_across_A": 1.99, "interface_dipole_eV": 1.05}, "standard_errors": {}, "definitions": {"electron_barrier_eV": "The substrate's conduction edge less the Fermi level.", "hole_barrier_eV": "The Fermi level less the substrate's valence edge.", "work_of_separation_J_per_m2": "The energy to part the interface into two relaxed slabs, with the film still strained.", "shortest_distance_across_A": "The shortest distance between an atom of the substrate and one of the film.", "interface_dipole_eV": "How far joining raises the film's levels against the substrate's, from where a common vacuum level puts them."}, "search": ["the learned potential PET-MAD, with D3's dispersion, relaxed 32 placings of 2 pairs of endings, and has a work of separation of 0.77 J/m² for this one", "BaGeF₆ ends, before relaxing and in one cell of its face, in F₂, BaGeF₂ at 1.3 Å, F₂ at 2.5 Å", "CuAl₂ ends, before relaxing and in one cell of its face, in Al, Cu₂ at 0.8 Å, Al at 1.5 Å, Al₂ at 2.9 Å"], "other_endings": ["in the same DFT with CuAl₂ ending in Al₂, Al at 1.3 Å, Cu₂ at 2.1 Å, Al at 2.9 Å, which ranks 0.15 J/m² behind: electron barrier 2.06 eV, hole barrier 6.50 eV, dipole +0.31 eV and work of separation 0.25 J/m², with a bare work function of 4.51 eV for CuAl₂ and Al–F nearest across (its joined cell's furthest atom, of F, moved 0.17 Å)"], "bonding": "shortest distance across 1.99 Å (Al–F, the film's atom first); contacts within 1.17 times their covalent radii and 0.7 Å of both atoms' shortest: Al–F 3.4 per nm² at 1.99 Å, Al–Ba 1.7 per nm² at 3.65 Å", "structure": {"cell_A": [[4.812, 0.0, 0.0], [2.089, 12.314, 0.0], [0.0, 0.0, 44.8]], "symbols": "F F Ba Ge F F F F F F Ba Ge F F F F F F Ba Ge F F F F F F Ba Ge F F F F F F Ba Ge F F F F F F Ba Ge F F F F F F Ba Ge F F F F F F Ba Ge F F F F F F Ba Ge F F F F F F Ba Ge F F F F Al Al Al Cu Cu Al Al Al Al Cu Cu Al Al Al Al Cu Cu Al Al Al Al Cu Cu Al Al Al Al Cu Cu Al Al Al Al Cu Cu Al Al Al Al Cu Cu Al Al Al Al Cu Cu Al Al Al Al Cu Cu Al", "substrate_atoms": 80, "positions_from_the_learned_potential_A": [[2.84, 3.78, 7.08], [0.61, 2.37, 7.08], [2.09, 12.31, 8.43], [1.73, 3.07, 8.26], [2.55, 1.45, 8.29], [0.9, 4.7, 8.29], [0.62, 2.46, 9.57], [2.84, 3.69, 9.57], [3.56, 0.59, 10.78], [4.71, 5.57, 10.78], [4.13, 3.08, 11.97], [4.5, 12.31, 12.04], [1.78, 4.51, 12.03], [1.68, 1.64, 12.02], [4.7, 5.57, 13.28], [3.56, 0.59, 13.28], [2.88, 3.67, 14.41], [0.57, 2.49, 14.41], [4.81, 0.0, 15.66], [1.73, 3.08, 15.66], [2.46, 1.43, 15.66], [0.99, 4.73, 15.66], [0.57, 2.49, 16.91], [2.88, 3.67, 16.91], [3.56, 0.59, 18.04], [4.7, 5.57, 18.04], [4.13, 3.09, 19.18], [4.5, 12.31, 19.27], [1.78, 4.52, 19.32], [1.65, 1.63, 19.35], [4.73, 5.55, 20.57], [3.55, 0.62, 20.55], [2.8, 3.69, 21.7], [0.53, 2.49, 21.98], [2.09, 12.31, 22.77], [1.82, 3.09, 23.07], [2.56, 1.44, 23.04], [0.97, 4.67, 23.22], [0.82, 2.33, 24.5], [3.04, 3.71, 24.2], [6.29, 9.94, 7.08], [4.06, 8.53, 7.08], [3.45, 6.15, 8.43], [5.18, 9.23, 8.26], [6.0, 7.61, 8.29], [4.35, 10.86, 8.29], [4.07, 8.62, 9.57], [6.29, 9.85, 9.57], [2.2, 6.74, 10.78], [3.35, 11.73, 10.78], [2.77, 9.23, 11.97], [1.05, 6.16, 12.04], [5.23, 10.67, 12.03], [5.13, 7.8, 12.02], [3.34, 11.73, 13.28], [2.2, 6.74, 13.28], [6.34, 9.82, 14.41], [4.02, 8.65, 14.41], [3.45, 6.16, 15.66], [5.18, 9.24, 15.66], [5.91, 7.59, 15.66], [4.44, 10.88, 15.66], [4.02, 8.65, 16.91], [6.34, 9.82, 16.91], [2.2, 6.74, 18.04], [3.34, 11.73, 18.04], [2.78, 9.22, 19.18], [5.86, 6.16, 19.27], [5.25, 10.68, 19.35], [5.12, 7.79, 19.31], [3.35, 11.7, 20.55], [2.17, 6.76, 20.57], [6.37, 9.81, 21.98], [4.09, 8.61, 21.68], [3.45, 6.15, 22.81], [5.07, 9.21, 23.05], [5.91, 7.62, 23.21], [4.35, 10.87, 23.02], [3.84, 8.61, 24.18], [6.06, 9.95, 24.5], [4.58, 5.4, 37.72], [2.19, 6.74, 37.72], [2.24, 4.02, 36.51], [5.79, 6.07, 35.56], [4.65, 4.02, 35.56], [3.39, 6.07, 34.84], [3.4, 3.36, 33.45], [1.08, 4.67, 33.45], [3.39, 6.07, 32.13], [4.64, 4.01, 31.35], [5.8, 6.07, 31.34], [2.24, 4.0, 30.54], [4.57, 5.41, 29.25], [2.21, 6.73, 29.25], [2.18, 3.94, 27.83], [5.8, 6.07, 27.11], [4.62, 4.01, 27.17], [3.39, 6.07, 26.73], [2.06, 9.51, 37.72], [4.49, 10.84, 37.72], [4.54, 8.12, 36.51], [3.28, 10.17, 35.56], [2.13, 8.12, 35.56], [5.69, 10.17, 34.84], [5.7, 7.47, 33.45], [3.38, 8.77, 33.45], [5.69, 10.17, 32.13], [2.15, 8.13, 31.35], [3.29, 10.19, 31.34], [4.55, 8.14, 30.53], [2.07, 9.53, 29.22], [4.54, 10.85, 29.2], [4.61, 8.2, 27.81], [3.32, 10.18, 27.12], [2.17, 8.13, 27.16], [5.73, 10.16, 26.35], [2.28, 1.3, 37.72], [4.7, 2.63, 37.72], [6.84, 12.23, 36.51], [3.49, 1.96, 35.56], [4.43, 12.23, 35.56], [1.09, 1.96, 34.84], [3.19, 11.57, 33.45], [3.59, 0.56, 33.45], [1.09, 1.96, 32.13], [4.44, 12.23, 31.32], [3.5, 1.95, 31.34], [6.85, 12.23, 30.45], [2.25, 1.29, 29.2], [4.72, 2.61, 29.23], [6.85, 12.23, 27.69], [3.47, 1.96, 27.11], [4.44, 12.23, 27.01], [1.07, 2.0, 26.35]], "relaxed_positions_A": [[2.84, 3.78, 7.08], [0.61, 2.37, 7.08], [2.09, 12.31, 8.43], [1.73, 3.07, 8.26], [2.55, 1.45, 8.29], [0.9, 4.7, 8.29], [0.62, 2.46, 9.57], [2.84, 3.69, 9.57], [3.56, 0.59, 10.78], [4.71, 5.57, 10.78], [4.13, 3.08, 11.97], [4.5, 12.31, 12.04], [1.78, 4.51, 12.03], [1.68, 1.64, 12.02], [4.7, 5.57, 13.28], [3.56, 0.59, 13.28], [2.88, 3.67, 14.41], [0.57, 2.49, 14.41], [4.81, 0.0, 15.66], [1.73, 3.08, 15.66], [2.46, 1.43, 15.66], [0.99, 4.73, 15.66], [0.57, 2.49, 16.91], [2.88, 3.67, 16.91], [3.56, 0.59, 18.04], [4.7, 5.57, 18.04], [4.15, 3.07, 19.3], [4.5, 12.31, 19.3], [1.78, 4.52, 19.27], [1.68, 1.65, 19.33], [4.72, 5.56, 20.56], [3.58, 0.57, 20.55], [2.75, 3.66, 21.56], [0.49, 2.45, 21.88], [2.08, 12.3, 23.05], [1.8, 3.06, 22.96], [2.52, 1.4, 22.87], [0.97, 4.66, 23.06], [0.81, 2.36, 24.37], [3.07, 3.66, 24.02], [6.29, 9.94, 7.08], [4.06, 8.53, 7.08], [3.45, 6.15, 8.43], [5.18, 9.23, 8.26], [6.0, 7.61, 8.29], [4.35, 10.86, 8.29], [4.07, 8.62, 9.57], [6.29, 9.85, 9.57], [2.2, 6.74, 10.78], [3.35, 11.73, 10.78], [2.77, 9.23, 11.97], [1.05, 6.16, 12.04], [5.23, 10.67, 12.03], [5.13, 7.8, 12.02], [3.34, 11.73, 13.28], [2.2, 6.74, 13.28], [6.34, 9.82, 14.41], [4.02, 8.65, 14.41], [3.45, 6.16, 15.66], [5.18, 9.24, 15.66], [5.91, 7.59, 15.66], [4.44, 10.88, 15.66], [4.02, 8.65, 16.91], [6.34, 9.82, 16.91], [2.2, 6.74, 18.04], [3.34, 11.73, 18.04], [2.75, 9.24, 19.3], [5.86, 6.16, 19.29], [5.22, 10.66, 19.32], [5.12, 7.8, 19.27], [3.32, 11.73, 20.55], [2.18, 6.75, 20.56], [6.4, 9.83, 21.88], [4.13, 8.63, 21.55], [3.44, 6.14, 22.94], [5.08, 9.22, 22.95], [5.9, 7.61, 23.06], [4.37, 10.88, 22.87], [3.8, 8.62, 24.01], [6.06, 9.91, 24.37], [4.6, 5.43, 37.64], [2.21, 6.77, 37.64], [2.26, 4.04, 36.43], [5.82, 6.1, 35.48], [4.67, 4.04, 35.48], [3.41, 6.1, 34.76], [3.42, 3.39, 33.36], [1.1, 4.7, 33.37], [3.42, 6.1, 32.04], [4.67, 4.04, 31.26], [5.82, 6.1, 31.24], [2.26, 4.03, 30.46], [4.6, 5.43, 29.13], [2.23, 6.77, 29.13], [2.24, 4.01, 27.76], [5.82, 6.1, 26.99], [4.66, 4.05, 27.04], [3.42, 6.1, 26.59], [2.09, 9.53, 37.64], [4.51, 10.87, 37.64], [4.56, 8.15, 36.43], [3.3, 10.2, 35.48], [2.16, 8.15, 35.48], [5.71, 10.2, 34.76], [5.72, 7.5, 33.36], [3.4, 8.8, 33.37], [5.72, 10.2, 32.04], [2.16, 8.16, 31.26], [3.31, 10.21, 31.25], [4.57, 8.16, 30.46], [2.09, 9.56, 29.11], [4.54, 10.89, 29.07], [4.6, 8.2, 27.75], [3.33, 10.21, 26.99], [2.17, 8.16, 27.04], [5.73, 10.17, 26.32], [2.3, 1.32, 37.64], [4.72, 2.66, 37.64], [6.86, 12.25, 36.43], [3.52, 1.99, 35.48], [4.46, 12.25, 35.48], [1.11, 1.99, 34.76], [3.21, 11.6, 33.36], [3.61, 0.59, 33.37], [1.12, 1.99, 32.04], [4.46, 12.25, 31.22], [3.52, 1.98, 31.25], [6.87, 12.25, 30.4], [2.29, 1.31, 29.07], [4.74, 2.64, 29.11], [6.87, 12.26, 27.6], [3.51, 2.0, 26.99], [4.46, 12.26, 26.84], [1.11, 2.05, 26.32]], "largest_force_eV_per_A": 0.122}, "run_times": ["structure search with the learned potential PET-MAD and D3 (134 atoms): 437 s on 16 vCPUs (AMD EPYC).", "r²SCAN+rVV10 potentials and edges of a bulk crystal in our DFT code (8 atoms): 5 s on 16 vCPUs (AMD EPYC).", "HSE06 band edges of a bulk crystal in our DFT code (8 atoms): 10 s on 16 vCPUs (Intel Xeon).", "r²SCAN+rVV10 relaxation of a slab in our DFT code, 6 runs (54 to 134 atoms): 36 to 1,211 s each on 16 vCPUs (AMD EPYC).", "r²SCAN+rVV10 single point of a slab in our DFT code, 5 runs (54 to 134 atoms): 48 to 438 s each on 16 vCPUs (AMD EPYC)."]}